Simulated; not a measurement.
{"formula": "Na4BiInO6", "space_group": "C2", "property": "elastic stiffness", "method": {"name": "r²SCAN, from the stresses under strains of about 1% with the atoms relaxed, at 0 K", "program": "dft", "known_error": "In our tests of r²SCAN on semiconductors and insulators without moments, the bulk modulus was typically 6% from the measured one (167 crystals), and the shear modulus 4%, mostly too high (57)."}, "notes": ["The constants are the independent ones, in Voigt's notation, with x along a and y in the plane of a and b.", "The first three moduli are a polycrystal's, as Hill's means of Reuss's and Voigt's bounds, and they give the sound speeds and the Debye temperature. The hydrostatic bulk modulus is a single crystal's, in the limit of zero pressure. The minimum conductivity is Cahill's estimate of what vibrations alone would carry in the same solid fully disordered, at high temperature, and isn't the crystal's.", "An elastically stable crystal can still have unstable vibrations.", "The values leave out spin–orbit coupling.", "The remaining notes are on the crystal's structure and ground state.", "The gap of an oxide of Zn, Cd, In or tetravalent Sn in r²SCAN is often half the real one."], "structure": {"cell": {"a": 5.667, "b": 9.795, "c": 5.787, "beta": 109.36}, "sites": [["Na", "2a", 0, 0, 0], ["Na", "2a", 0, 0.3178, 0], ["Na", "2a", 0, 0.6609, 0], ["Na", "2b", 0, 0.1593, 0.5], ["Bi", "2b", 0, 0.492, 0.5], ["In", "2b", 0, 0.8265, 0.5], ["O", "4c", 0.2113, 0.6548, 0.7197], ["O", "4c", 0.2369, 0.4804, 0.2826], ["O", "4c", 0.2486, 0.3431, 0.7199]], "relaxed_in": "r²SCAN", "starting_structure": "a guess, made by putting other elements into another crystal's structure, and relaxing or resizing it with learned potentials"}, "values": {"bulk_modulus_GPa": 82.4, "shear_modulus_GPa": 52.9, "young_modulus_GPa": 131, "poisson_ratio": 0.24, "elastically_stable": true, "elastic_constants_GPa": {"C11": 182, "C12": 60.3, "C13": 32.6, "C22": 186, "C23": 31.6, "C33": 139, "C44": 39.8, "C55": 42.6, "C66": 61.6, "C15": 6.0, "C25": -1.0, "C35": 2.4, "C46": -2.4}, "density_g_per_cm3": 5.61, "hydrostatic_bulk_modulus_GPa": 80.8, "bulk_modulus_bounds_GPa": [80.8, 84.0], "shear_modulus_bounds_GPa": [51.5, 54.3], "universal_anisotropy_index": 0.31, "bulk_over_shear_modulus": 1.56, "young_moduli_along_x_y_z_GPa": [158, 162, 130], "linear_compressibilities_along_x_y_z_per_TPa": [3.39, 3.31, 5.68], "longitudinal_sound_speed_km_per_s": 5.22, "transverse_sound_speed_km_per_s": 3.07, "mean_sound_speed_km_per_s": 3.4, "debye_temperature_K": 435, "minimum_lattice_thermal_conductivity_W_per_m_K": 1.2}, "ground_state": {"method": "r²SCAN", "program": "dft", "energy_above_hull_meV_per_atom": 0, "magnetic_order": "none"}, "run_times": {"this_property": ["r²SCAN relaxation in a fixed cell for the elastic constants, 9 runs (12 atoms, 5×5×5 k-mesh): from 7 s to 34 s (both of those: 4 steps) on 16 vCPUs, summing to 2.7 min."]}}